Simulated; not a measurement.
{"formula": "Sr2Zr3O8", "space_group": "C2/m", "property": "infrared spectrum", "method": {"name": "r²SCAN, from the harmonic vibrations at Γ and the Born charges", "program": "dft", "known_error": "In our tests of r²SCAN on 200 measured infrared and Raman lines of 41 crystals, half of the frequencies were within 1.6% and nine in ten within 7%, soft ones worst, but no intensity was compared with a measurement."}, "notes": ["By symmetry, the optical modes are 10Ag + 8Bg, seen in Raman spectra alone; and 7Au + 11Bu, seen in infrared spectra alone.", "Only a few kinds of bond are examined in naming a mode's motion, so it may also stretch others.", "The lines are at their harmonic, transverse frequencies. Stability away from Γ wasn't calculated. Intensities are areas, averaged over directions and for a mole of the formula as it's written. A relative one has the largest as 100, and is null where symmetry forbids the line. Brackets give the direction of the field that is absorbed. Only the main shares of the kinetic energy are given.", "The remaining notes are on the crystal's structure and ground state.", "The gap in r²SCAN is typically 20 to 30% too narrow, by our tests."], "structure": {"cell": {"a": 11.857, "b": 6.581, "c": 5.492, "beta": 110.93}, "sites": [["Sr", "4i", 0.2801, 0, 0.842], ["Zr", "2a", 0, 0, 0], ["Zr", "4h", 0, 0.2631, 0.5], ["O", "4i", 0.0966, 0, 0.4079], ["O", "4i", 0.3972, 0, 0.5465], ["O", "8j", 0.1037, 0.2163, 0.8916]], "relaxed_in": "r²SCAN", "starting_structure": "a guess, made by putting other elements into a structure that a learned potential had relaxed, and scaling its cell"}, "values": {"infrared_active_lines": 18, "strongest_line_cm-1": 291, "its_intensity_km_per_mol": 2881, "total_intensity_km_per_mol": 12272, "highest_polar_longitudinal_frequency_cm-1": 669, "lines": [{"frequency_cm-1": 106, "symmetry": "Bg", "relative_intensity": null, "raman_active": true, "kinetic_energy": "Zr 61%, Sr 35%"}, {"frequency_cm-1": 128, "symmetry": "Bu (⊥ b)", "relative_intensity": 0, "raman_active": false, "kinetic_energy": "Zr 90%"}, {"frequency_cm-1": 131, "symmetry": "Au (∥ b)", "relative_intensity": 0, "raman_active": false, "kinetic_energy": "Sr 52%, Zr 44%"}, {"frequency_cm-1": 138, "symmetry": "Ag", "relative_intensity": null, "raman_active": true, "kinetic_energy": "Sr 97%"}, {"frequency_cm-1": 145, "symmetry": "Ag", "relative_intensity": null, "raman_active": true, "kinetic_energy": "Sr 97%"}, {"frequency_cm-1": 145, "symmetry": "Bu (⊥ b)", "relative_intensity": 0, "raman_active": false, "kinetic_energy": "Sr 66%, Zr 28%"}, {"frequency_cm-1": 156, "symmetry": "Bg", "relative_intensity": null, "raman_active": true, "kinetic_energy": "Zr 55%, Sr 40%"}, {"frequency_cm-1": 172, "symmetry": "Bu (⊥ b)", "relative_intensity": 18, "raman_active": false, "kinetic_energy": "Sr 63%, O 26%"}, {"frequency_cm-1": 193, "symmetry": "Au (∥ b)", "relative_intensity": 24, "raman_active": false, "kinetic_energy": "Zr 65%, O 20%"}, {"frequency_cm-1": 209, "symmetry": "Bg", "relative_intensity": null, "raman_active": true, "kinetic_energy": "O 48%, Zr 38%"}, {"frequency_cm-1": 218, "symmetry": "Ag", "relative_intensity": null, "raman_active": true, "kinetic_energy": "O 97%"}, {"frequency_cm-1": 252, "symmetry": "Bu (⊥ b)", "relative_intensity": 80, "raman_active": false, "kinetic_energy": "O 65%, Zr 34%"}, {"frequency_cm-1": 253, "symmetry": "Bg", "relative_intensity": null, "raman_active": true, "kinetic_energy": "O 60%, Zr 30%"}, {"frequency_cm-1": 281, "symmetry": "Au (∥ b)", "relative_intensity": 10, "raman_active": false, "kinetic_energy": "O 94%"}, {"frequency_cm-1": 289, "symmetry": "Bu (⊥ b)", "relative_intensity": 20, "raman_active": false, "kinetic_energy": "O 73%, Zr 24%"}, {"frequency_cm-1": 291, "symmetry": "Au (∥ b)", "relative_intensity": 100, "raman_active": false, "kinetic_energy": "O 72%, Zr 28%", "motion": "stretches Zr–O"}, {"frequency_cm-1": 306, "symmetry": "Bu (⊥ b)", "relative_intensity": 24, "raman_active": false, "kinetic_energy": "O 82%", "motion": "stretches Zr–O"}, {"frequency_cm-1": 325, "symmetry": "Ag", "relative_intensity": null, "raman_active": true, "kinetic_energy": "Zr 71%, O 26%"}, {"frequency_cm-1": 350, "symmetry": "Bg", "relative_intensity": null, "raman_active": true, "kinetic_energy": "O 95%", "motion": "stretches Zr–O"}, {"frequency_cm-1": 355, "symmetry": "Bu (⊥ b)", "relative_intensity": 1, "raman_active": false, "kinetic_energy": "Zr 54%, O 45%"}, {"frequency_cm-1": 362, "symmetry": "Ag", "relative_intensity": null, "raman_active": true, "kinetic_energy": "O 83%, Zr 17%"}, {"frequency_cm-1": 412, "symmetry": "Bg", "relative_intensity": null, "raman_active": true, "kinetic_energy": "O 93%", "motion": "stretches Zr–O"}, {"frequency_cm-1": 413, "symmetry": "Ag", "relative_intensity": null, "raman_active": true, "kinetic_energy": "O 100%"}, {"frequency_cm-1": 421, "symmetry": "Au (∥ b)", "relative_intensity": 34, "raman_active": false, "kinetic_energy": "O 97%", "motion": "stretches Zr–O"}, {"frequency_cm-1": 434, "symmetry": "Bg", "relative_intensity": null, "raman_active": true, "kinetic_energy": "O 97%", "motion": "stretches Zr–O"}, {"frequency_cm-1": 438, "symmetry": "Bu (⊥ b)", "relative_intensity": 23, "raman_active": false, "kinetic_energy": "O 97%", "motion": "stretches Zr–O"}, {"frequency_cm-1": 454, "symmetry": "Bu (⊥ b)", "relative_intensity": 52, "raman_active": false, "kinetic_energy": "O 72%, Zr 28%", "motion": "stretches Zr–O"}, {"frequency_cm-1": 467, "symmetry": "Au (∥ b)", "relative_intensity": 1, "raman_active": false, "kinetic_energy": "O 93%", "motion": "stretches Zr–O"}, {"frequency_cm-1": 484, "symmetry": "Ag", "relative_intensity": null, "raman_active": true, "kinetic_energy": "O 96%", "motion": "stretches Zr–O"}, {"frequency_cm-1": 514, "symmetry": "Bg", "relative_intensity": null, "raman_active": true, "kinetic_energy": "O 97%", "motion": "stretches Zr–O"}, {"frequency_cm-1": 514, "symmetry": "Bu (⊥ b)", "relative_intensity": 19, "raman_active": false, "kinetic_energy": "O 85%", "motion": "stretches Zr–O"}, {"frequency_cm-1": 539, "symmetry": "Ag", "relative_intensity": null, "raman_active": true, "kinetic_energy": "O 96%", "motion": "stretches Zr–O"}, {"frequency_cm-1": 545, "symmetry": "Bu (⊥ b)", "relative_intensity": 16, "raman_active": false, "kinetic_energy": "O 96%", "motion": "stretches Zr–O"}, {"frequency_cm-1": 622, "symmetry": "Au (∥ b)", "relative_intensity": 3, "raman_active": false, "kinetic_energy": "O 98%", "motion": "stretches Zr–O"}, {"frequency_cm-1": 635, "symmetry": "Ag", "relative_intensity": null, "raman_active": true, "kinetic_energy": "O 99%", "motion": "stretches Zr–O"}, {"frequency_cm-1": 646, "symmetry": "Ag", "relative_intensity": null, "raman_active": true, "kinetic_energy": "O 99%", "motion": "stretches Zr–O"}]}, "ground_state": {"method": "r²SCAN", "program": "dft", "energy_above_hull_meV_per_atom": 62, "magnetic_order": "none"}, "notes_on_the_results": {"notes": ["The Born charges, as means over directions and each element's atoms, are 2.57 for Sr, 4.76 for Zr and −2.42 for O. A line's dipole needn't follow from the mean Born charges, since their principal values run from 2.85 to 7.14 for Zr and from −3.52 to −1.16 for O."]}, "run_times": {"this_property": ["r²SCAN DFPT Γ-point phonons, permittivity and Born charges with their ground state (13 atoms, 48 k-points, further k-points of its own for the field's response): 20 s on 16 vCPUs (AMD EPYC)."]}}